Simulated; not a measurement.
{"material": "Pnma La₂TiO₅(001) on P-43m Cu₃TaS₄(110)", "family": "junctions of semiconductors and insulators", "design": {"substrate": "Cu3TaS4", "film": "La2TiO5", "fit": 1}, "method": "One abrupt interface between two stoichiometric slabs in vacuum, at 0 K, with the film strained to the substrate. Indices are on the axes of each space group's standard setting. Each crystal was relaxed beforehand in r²SCAN+rVV10 in VASP. The learned potential PET-MAD ranked its faces and endings, and with D3 chose the arrangement, and but for magnetic metals and some other magnets set the film's thinning and inner displacements and each slab's far face, which DFT holds as they are. r²SCAN+rVV10 in our DFT code (PAW, 480 eV, dipole correction) relaxed up to 6 Å on each side of the interface, and the same atoms of each slab alone, for up to three pairs of endings. The values are those of the pair with the highest work of separation less the cost of its two cuts, which is the potential's less what the bare slabs gain in DFT. A further search with PET-MAD and D3 then tried the pairs of endings for which the first had kept no abrupt placing, and kept the lowest abrupt one or, failing that, the lowest that reacts. Its best pair of endings was relaxed in the same way, with its next if that was within 0.5 J/m², unless the potential put them over 1.5 J/m² behind the first search's best. They're ranked against single points of the first search's leading pair on that build, whose relaxed bare substrate they use where they share it. In that ranking the cuts' costs are from the bare slabs' DFT energies, with the potential's allowance for one face of a slab having relaxed more than the other. Any lead of under 0.4 J/m² then counts as a tie. Band edges are those of the unstrained bulk crystals in HSE06, plus any spin–orbit shift, lined up by the atoms' potentials in each slab's middle, and followed to the interface along any field there. The spin–orbit shifts of Cu₃TaS₄ and La₂TiO₅ are from r²SCAN in VASP.", "check_against_measurements": {"summary": "The valence offsets were compared with published measurements on 103 pairs, whatever face was measured, and the conduction offsets on 40, many of them derived from measured gaps. They were 0.91 and 0.93 eV off (root mean square). Half of the valence offsets were within 0.38 eV, but 19 missed by over 1 eV, and the worst by 3.9 eV. Sorted afterwards, those with a face that is said to be made neutral by a partly filled plane, or with a warning of a field, did no better than predicting no change, and those with a gap of over 6 eV were about 1.2 eV off. The work and the dipole are unchecked. About a fifth of the library was added after this comparison: most of its magnets, ordered alloys and semimetals, every crystal of over 24 atoms, and those with Pr, Nd or a noble gas.", "properties": {"valence offset": {"bar": "missed, with a mean error in a change of 0.92 eV, against a bar of 0.35 and 1.76 for predicting no change", "least_change_taken_as_resolved": "0.95 eV"}, "conduction offset": {"bar": "missed, with a mean error in a change of 0.70 eV, against a bar of 0.35 and 1.42 for predicting no change", "least_change_taken_as_resolved": "0.95 eV"}}}, "warnings": ["Only those faces of La₂TiO₅ that have small cells were tried, so it may have one of lower energy.", "Nothing tests how far the two crystals would react in time, or whether this interface could be grown. Other faces, endings or oxygen contents can give very different values."], "caution": "Some of these results are doubtful; see the notes after them.", "substrate": {"formula": "Cu3TaS4", "space_group": "P-43m", "lattice_lengths_A": [5.448, 5.448, 5.448], "face": "(110)", "cells_in_the_ending": 1, "outer_planes_before_relaxing": "CuS, CuTaS₂ at 1.9 Å (the cut goes through a plane of Cu₂S₂, and leaves it partly filled, with CuS)", "on_the_relaxed_bare_face": "each element's outermost atom lies at a depth of 0.0 Å for S, 0.4 Å for Cu and 1.8 Å for Ta", "hse06_gap_eV": 2.85, "r2scan_rvv10_gap_without_spin_orbit_coupling_eV": 2.06, "spin_orbit_coupling_included": true, "bare_ionisation_energy_eV": null, "bare_electron_affinity_eV": null}, "film": {"formula": "La2TiO5", "space_group": "Pnma", "lattice_lengths_A": [10.996, 3.919, 11.378], "face": "(001)", "cells_in_the_ending": 1, "outer_planes_before_relaxing": "O, La at 0.3 Å, TiO₂ at 1.0 Å, O at 1.5 Å", "on_the_relaxed_bare_face": "each element's outermost atom lies at a depth of 0.0 Å for O, 0.2 Å for La and 1.0 Å for Ti", "note": "The lattice lengths are the unstrained crystal's, and the bare levels the strained film's.", "hse06_gap_eV": 5.09, "r2scan_rvv10_gap_without_spin_orbit_coupling_eV": 3.82, "spin_orbit_coupling_included": true, "bare_ionisation_energy_eV": 6.12, "bare_electron_affinity_eV": 1.02}, "fit": "2 cells of La₂TiO₅(001) on 2 of Cu₃TaS₄(110), with [010] along [1-10], in 84.0 Å² and 208 atoms; the film is strained by −0.9% and −1.7% in the plane and +1.6% along its normal", "values": {"valence_offset_eV": -1.84, "conduction_offset_eV": 0.41, "work_of_separation_J_per_m2": 1.12, "shortest_distance_across_A": 1.87, "interface_dipole_eV": null, "alignment": "straddling (type I), with the lower conduction edge in Cu₃TaS₄ and the higher valence edge in Cu₃TaS₄"}, "standard_errors": {"work_of_separation_J_per_m2": 0.07, "valence_offset_eV": 0.29, "conduction_offset_eV": 0.29, "interface_dipole_eV": null, "shortest_distance_across_A": 0.03}, "definitions": {"valence_offset_eV": "The film's valence edge less the substrate's.", "conduction_offset_eV": "The film's conduction edge less the substrate's.", "work_of_separation_J_per_m2": "The energy to part the interface into two relaxed slabs, with the film still strained.", "shortest_distance_across_A": "The shortest distance between an atom of the substrate and one of the film.", "interface_dipole_eV": "How far joining raises the film's levels against the substrate's, from where a common vacuum level puts them.", "standard_errors": "Rough allowances for tied endings, a field in a slab, charge in r²SCAN's bands or a semimetal's gap on the k-mesh. They aren't statistical, and leave out the method's own error."}, "search": ["the learned potential PET-MAD, with D3's dispersion, relaxed 96 placings of 3 pairs of endings in its first search and 32 more in its further one, and has a work of separation of 1.18 J/m² for the reported placing", "Cu₃TaS₄ ends, before relaxing and in one cell of its face, in CuS, CuTaS₂ at 1.9 Å (the cut goes through a plane of Cu₂S₂, and leaves it partly filled, with CuS)", "La₂TiO₅ ends, before relaxing and in one cell of its face, in O, La at 0.3 Å, TiO₂ at 1.0 Å, O at 1.5 Å"], "other_endings": null, "bonding": "shortest distance across 1.87 Å (O–Cu, the film's atom first); contacts within 1.17 times their covalent radii and 0.7 Å of both atoms' shortest: O–Cu 2.4 per nm² at 1.87–1.92 Å, O–Ta 1.2 per nm² at 1.91 Å, Ti–S 2.4 per nm² at 2.84–2.85 Å, La–S 4.8 per nm² at 2.92–3.24 Å", "structure": {"cell_A": [[0.0, 7.705, 0.0], [-10.896, 0.0, 0.0], [0.0, 0.0, 56.0]], "symbols": "Cu S Cu Ta S S S Cu Cu S Cu Ta S S S Cu Cu S Cu Ta S S S Cu Cu S Cu Ta S S S Cu Cu S Cu Ta S S S Cu Cu S Cu Ta S S S Cu Cu S Cu Ta S S S Cu Cu S Cu Ta S S S Cu Cu S Cu Ta S S S Cu Cu S Cu Ta S S S Cu O La O O Ti O La O O La O Ti O O La O O La O O Ti O La O O La O Ti O O La O O La O O Ti O La O O La O Ti O O La O O La O O Ti O La O O La O Ti O O La O O La O O Ti O La O O La O Ti O O La O O La O O Ti O La O O La O Ti O O La O O La O O Ti O La O O La O Ti O O La O O La O O Ti O La O O La O Ti O O La O", "substrate_atoms": 80, "positions_from_the_learned_potential_A": [[-2.48, 6.0, 7.44], [-1.28, 4.21, 6.99], [-5.43, 3.92, 8.9], [-2.71, 3.85, 8.8], [-4.05, 5.8, 8.99], [-4.08, 2.04, 8.85], [-1.41, 3.8, 10.72], [-2.8, 1.92, 10.76], [-2.67, 5.72, 10.84], [-1.39, 7.7, 10.84], [-5.45, 0.0, 12.72], [-2.72, 0.0, 12.72], [-4.06, 1.89, 12.72], [-4.06, 5.82, 12.72], [-1.39, 0.0, 14.6], [-2.72, 5.78, 14.64], [-2.72, 1.93, 14.64], [-1.39, 3.85, 14.68], [-5.45, 3.85, 16.57], [-2.72, 3.85, 16.57], [-4.06, 5.74, 16.57], [-4.06, 1.97, 16.57], [-1.39, 3.85, 18.46], [-2.72, 1.93, 18.5], [-2.72, 5.78, 18.5], [-1.39, 0.0, 18.54], [-5.45, 0.0, 20.42], [-2.72, 0.0, 20.42], [-4.06, 1.89, 20.42], [-4.06, 5.82, 20.42], [-1.38, 7.68, 22.3], [-2.56, 5.7, 22.14], [-2.79, 1.85, 22.49], [-1.45, 3.77, 22.37], [-5.41, 3.68, 24.12], [-2.79, 4.07, 24.27], [-4.29, 5.7, 23.63], [-3.86, 2.04, 24.55], [-1.96, 4.95, 26.19], [-3.64, 6.44, 25.58], [-7.93, 6.0, 7.44], [-6.72, 4.21, 6.99], [-10.88, 3.92, 8.9], [-8.16, 3.85, 8.8], [-9.49, 5.8, 8.99], [-9.53, 2.04, 8.85], [-6.86, 3.8, 10.72], [-8.24, 1.92, 10.76], [-8.12, 5.72, 10.84], [-6.84, 7.7, 10.84], [0.0, 0.0, 12.72], [-8.17, 0.0, 12.72], [-9.51, 1.89, 12.72], [-9.51, 5.82, 12.72], [-6.84, 0.0, 14.6], [-8.17, 5.78, 14.64], [-8.17, 1.93, 14.64], [-6.84, 3.85, 14.68], [0.0, 3.85, 16.57], [-8.17, 3.85, 16.57], [-9.51, 5.74, 16.57], [-9.51, 1.97, 16.57], [-6.84, 3.85, 18.46], [-8.17, 1.93, 18.5], [-8.17, 5.78, 18.5], [-6.84, 0.0, 18.54], [0.0, 0.0, 20.42], [-8.17, 0.0, 20.42], [-9.51, 1.89, 20.42], [-9.51, 5.82, 20.42], [-6.86, 7.64, 22.32], [-8.13, 5.66, 22.37], [-8.25, 1.86, 22.4], [-6.99, 3.68, 22.6], [-10.68, 3.72, 23.76], [-8.15, 3.66, 24.79], [-9.48, 5.55, 24.32], [-9.61, 1.81, 24.21], [-6.14, 4.62, 26.06], [-7.63, 6.16, 25.71], [-3.55, 1.4, 49.01], [-2.21, 3.32, 48.8], [-0.83, 1.41, 48.11], [-8.38, 1.39, 48.45], [-8.11, 3.33, 48.01], [-6.47, 3.33, 47.42], [-4.9, 1.4, 47.08], [-3.5, 3.32, 46.85], [-9.06, 3.32, 46.51], [-10.57, 1.4, 46.23], [-0.88, 3.33, 45.38], [-2.64, 3.33, 45.14], [-3.15, 1.4, 45.14], [-6.12, 1.4, 44.91], [-7.52, 3.32, 44.44], [-9.05, 1.4, 44.13], [-3.05, 3.32, 43.34], [-4.58, 1.4, 43.04], [-5.98, 3.32, 42.55], [-8.91, 3.32, 42.31], [-9.42, 1.39, 42.27], [-0.23, 1.45, 41.79], [-1.67, 3.34, 41.24], [-3.06, 1.4, 41.09], [-8.5, 1.4, 40.6], [-7.12, 3.34, 40.45], [-5.67, 1.45, 39.9], [-3.97, 1.4, 39.42], [-3.46, 3.32, 39.38], [-0.53, 3.33, 39.14], [-10.03, 1.4, 38.66], [-8.5, 3.32, 38.35], [-3.64, 1.39, 37.56], [-2.11, 3.32, 37.25], [-0.71, 1.39, 36.77], [-8.68, 1.39, 36.53], [-8.17, 3.33, 36.49], [-6.47, 3.27, 36.0], [-5.02, 1.38, 35.46], [-3.64, 3.32, 35.31], [-9.09, 3.32, 34.82], [-10.47, 1.38, 34.67], [-1.02, 3.27, 34.13], [-2.72, 3.33, 33.64], [-3.23, 1.39, 33.61], [-6.17, 1.38, 33.37], [-7.56, 3.32, 32.88], [-9.09, 1.39, 32.57], [-3.1, 3.32, 31.76], [-4.64, 1.38, 31.45], [-6.01, 3.29, 31.01], [-8.87, 3.32, 30.8], [-9.49, 1.44, 30.76], [-0.36, 1.53, 30.61], [-1.75, 3.28, 29.59], [-3.04, 1.15, 29.35], [-8.59, 1.44, 29.06], [-7.13, 3.33, 28.86], [-5.69, 1.34, 28.69], [-4.11, 1.3, 27.92], [-3.88, 3.25, 27.89], [-0.19, 3.23, 28.0], [-10.05, 1.34, 27.09], [-8.6, 3.28, 26.62], [-3.55, 5.26, 49.01], [-2.21, 7.17, 48.8], [-0.83, 5.26, 48.11], [-8.38, 5.24, 48.45], [-8.11, 7.18, 48.01], [-6.47, 7.18, 47.42], [-4.9, 5.25, 47.08], [-3.5, 7.18, 46.85], [-9.06, 7.18, 46.51], [-10.57, 5.25, 46.23], [-0.88, 7.18, 45.38], [-2.64, 7.18, 45.14], [-3.15, 5.25, 45.14], [-6.12, 5.25, 44.91], [-7.52, 7.17, 44.44], [-9.05, 5.25, 44.13], [-3.05, 7.17, 43.34], [-4.58, 5.25, 43.04], [-5.98, 7.18, 42.55], [-8.91, 7.17, 42.31], [-9.42, 5.25, 42.27], [-0.23, 5.3, 41.79], [-1.67, 7.19, 41.24], [-3.06, 5.25, 41.09], [-8.5, 5.25, 40.6], [-7.12, 7.19, 40.45], [-5.67, 5.3, 39.9], [-3.97, 5.25, 39.42], [-3.46, 7.17, 39.38], [-0.53, 7.18, 39.14], [-10.03, 5.25, 38.66], [-8.5, 7.18, 38.35], [-3.64, 5.24, 37.56], [-2.11, 7.17, 37.25], [-0.71, 5.24, 36.77], [-8.68, 5.24, 36.53], [-8.17, 7.18, 36.49], [-6.47, 7.12, 36.0], [-5.02, 5.23, 35.46], [-3.64, 7.17, 35.31], [-9.09, 7.17, 34.82], [-10.47, 5.23, 34.67], [-1.02, 7.12, 34.13], [-2.72, 7.18, 33.64], [-3.23, 5.24, 33.61], [-6.17, 5.23, 33.37], [-7.56, 7.17, 32.88], [-9.09, 5.24, 32.57], [-3.09, 7.16, 31.8], [-4.64, 5.25, 31.42], [-6.07, 7.2, 31.07], [-9.12, 7.17, 30.73], [-9.47, 5.18, 30.76], [-0.31, 5.08, 30.47], [-1.39, 7.16, 30.0], [-2.97, 5.4, 29.34], [-8.57, 5.2, 29.06], [-7.23, 7.17, 28.9], [-5.58, 5.28, 28.98], [-4.12, 5.16, 27.98], [-4.11, 7.19, 27.28], [-0.36, 7.22, 27.99], [-10.17, 5.29, 27.28], [-8.54, 7.25, 26.94]], "relaxed_positions_A": [[-2.48, 6.0, 7.44], [-1.28, 4.21, 6.99], [-5.43, 3.92, 8.9], [-2.71, 3.85, 8.8], [-4.05, 5.8, 8.99], [-4.08, 2.04, 8.85], [-1.41, 3.8, 10.72], [-2.8, 1.92, 10.76], [-2.67, 5.72, 10.84], [-1.39, 7.7, 10.84], [-5.45, 0.0, 12.72], [-2.72, 0.0, 12.72], [-4.06, 1.89, 12.72], [-4.06, 5.82, 12.72], [-1.39, 0.0, 14.6], [-2.72, 5.78, 14.64], [-2.72, 1.93, 14.64], [-1.39, 3.85, 14.68], [-5.45, 3.85, 16.57], [-2.72, 3.85, 16.57], [-4.06, 5.74, 16.57], [-4.06, 1.97, 16.57], [-1.39, 3.85, 18.46], [-2.72, 1.93, 18.5], [-2.72, 5.78, 18.5], [-1.39, 0.0, 18.54], [-5.45, 0.0, 20.42], [-2.72, 0.0, 20.42], [-4.06, 1.89, 20.42], [-4.06, 5.82, 20.42], [-1.37, 7.69, 22.31], [-2.61, 5.73, 22.18], [-2.75, 1.88, 22.47], [-1.44, 3.8, 22.34], [-5.41, 3.72, 24.15], [-2.77, 4.09, 24.26], [-4.29, 5.74, 23.69], [-3.87, 2.06, 24.49], [-1.93, 4.93, 26.2], [-3.55, 6.42, 25.64], [-7.93, 6.0, 7.44], [-6.72, 4.21, 6.99], [-10.88, 3.92, 8.9], [-8.16, 3.85, 8.8], [-9.49, 5.8, 8.99], [-9.53, 2.04, 8.85], [-6.86, 3.8, 10.72], [-8.24, 1.92, 10.76], [-8.12, 5.72, 10.84], [-6.84, 7.7, 10.84], [0.0, 0.0, 12.72], [-8.17, 0.0, 12.72], [-9.51, 1.89, 12.72], [-9.51, 5.82, 12.72], [-6.84, 0.0, 14.6], [-8.17, 5.78, 14.64], [-8.17, 1.93, 14.64], [-6.84, 3.85, 14.68], [0.0, 3.85, 16.57], [-8.17, 3.85, 16.57], [-9.51, 5.74, 16.57], [-9.51, 1.97, 16.57], [-6.84, 3.85, 18.46], [-8.17, 1.93, 18.5], [-8.17, 5.78, 18.5], [-6.84, 0.0, 18.54], [0.0, 0.0, 20.42], [-8.17, 0.0, 20.42], [-9.51, 1.89, 20.42], [-9.51, 5.82, 20.42], [-6.86, 7.64, 22.32], [-8.15, 5.64, 22.39], [-8.23, 1.87, 22.41], [-6.96, 3.7, 22.58], [-10.62, 3.72, 23.68], [-8.16, 3.64, 24.79], [-9.47, 5.55, 24.34], [-9.64, 1.8, 24.18], [-6.16, 4.61, 26.12], [-7.64, 6.16, 25.76], [-3.55, 1.4, 49.07], [-2.21, 3.32, 48.86], [-0.83, 1.41, 48.17], [-8.38, 1.39, 48.5], [-8.11, 3.33, 48.07], [-6.47, 3.32, 47.48], [-4.9, 1.4, 47.13], [-3.5, 3.32, 46.91], [-9.06, 3.32, 46.56], [-10.57, 1.4, 46.28], [-0.88, 3.33, 45.43], [-2.64, 3.33, 45.2], [-3.15, 1.4, 45.19], [-6.12, 1.4, 44.97], [-7.52, 3.32, 44.5], [-9.04, 1.4, 44.18], [-3.05, 3.32, 43.4], [-4.58, 1.4, 43.09], [-5.98, 3.32, 42.61], [-8.91, 3.32, 42.37], [-9.42, 1.39, 42.33], [-0.22, 1.45, 41.85], [-1.67, 3.33, 41.3], [-3.06, 1.39, 41.15], [-8.5, 1.4, 40.66], [-7.12, 3.33, 40.51], [-5.67, 1.44, 39.96], [-3.97, 1.4, 39.48], [-3.46, 3.32, 39.44], [-0.53, 3.33, 39.2], [-10.03, 1.4, 38.71], [-8.5, 3.32, 38.41], [-3.64, 1.39, 37.62], [-2.11, 3.32, 37.31], [-0.71, 1.39, 36.82], [-8.68, 1.39, 36.59], [-8.17, 3.33, 36.55], [-6.47, 3.27, 36.06], [-5.02, 1.38, 35.52], [-3.64, 3.32, 35.37], [-9.09, 3.32, 34.88], [-10.47, 1.38, 34.73], [-1.02, 3.27, 34.19], [-2.72, 3.33, 33.7], [-3.23, 1.39, 33.66], [-6.17, 1.38, 33.42], [-7.56, 3.32, 32.94], [-9.09, 1.39, 32.63], [-3.1, 3.32, 31.81], [-4.64, 1.38, 31.5], [-6.01, 3.29, 31.06], [-8.87, 3.32, 30.85], [-9.49, 1.45, 30.81], [-0.36, 1.53, 30.65], [-1.75, 3.28, 29.66], [-3.03, 1.16, 29.41], [-8.59, 1.44, 29.1], [-7.12, 3.32, 28.93], [-5.68, 1.34, 28.77], [-4.1, 1.32, 27.98], [-3.86, 3.24, 27.91], [-0.2, 3.22, 28.04], [-10.06, 1.34, 27.13], [-8.62, 3.27, 26.61], [-3.55, 5.26, 49.07], [-2.21, 7.17, 48.86], [-0.83, 5.26, 48.17], [-8.38, 5.24, 48.5], [-8.11, 7.18, 48.07], [-6.47, 7.18, 47.48], [-4.9, 5.25, 47.13], [-3.5, 7.18, 46.91], [-9.06, 7.18, 46.56], [-10.57, 5.25, 46.28], [-0.88, 7.18, 45.43], [-2.64, 7.18, 45.2], [-3.15, 5.25, 45.19], [-6.12, 5.25, 44.97], [-7.52, 7.17, 44.5], [-9.04, 5.25, 44.18], [-3.05, 7.17, 43.4], [-4.58, 5.25, 43.09], [-5.98, 7.17, 42.61], [-8.91, 7.17, 42.37], [-9.42, 5.24, 42.33], [-0.22, 5.3, 41.85], [-1.67, 7.19, 41.3], [-3.06, 5.25, 41.15], [-8.5, 5.25, 40.66], [-7.12, 7.19, 40.51], [-5.67, 5.3, 39.96], [-3.97, 5.25, 39.48], [-3.46, 7.17, 39.44], [-0.53, 7.18, 39.2], [-10.03, 5.25, 38.71], [-8.5, 7.17, 38.41], [-3.64, 5.24, 37.62], [-2.11, 7.17, 37.31], [-0.71, 5.24, 36.82], [-8.68, 5.24, 36.59], [-8.17, 7.18, 36.55], [-6.47, 7.12, 36.06], [-5.02, 5.23, 35.52], [-3.64, 7.17, 35.37], [-9.09, 7.17, 34.88], [-10.47, 5.23, 34.73], [-1.02, 7.12, 34.19], [-2.72, 7.18, 33.7], [-3.23, 5.24, 33.66], [-6.17, 5.23, 33.42], [-7.56, 7.17, 32.94], [-9.09, 5.24, 32.63], [-3.08, 7.16, 31.84], [-4.64, 5.25, 31.47], [-6.07, 7.19, 31.12], [-9.15, 7.16, 30.77], [-9.46, 5.19, 30.81], [-0.3, 5.09, 30.47], [-1.38, 7.17, 30.05], [-2.96, 5.4, 29.36], [-8.56, 5.2, 29.11], [-7.23, 7.17, 28.95], [-5.57, 5.29, 29.03], [-4.12, 5.18, 28.01], [-4.09, 7.2, 27.32], [-0.37, 7.22, 28.02], [-10.17, 5.28, 27.36], [-8.54, 7.26, 26.97]], "largest_force_eV_per_A": 0.026}, "notes_on_the_results": {"warnings": ["Cu₃TaS₄'s bare levels, and so the dipole, are those of its partly filled plane, and may be far from a real surface's. So may the line-up, where the crystals hardly bond.", "The joined cell has rearranged, moving an atom of S in Cu₃TaS₄ by 1.2 Å, and another search could end elsewhere.", "Another arrangement ties with the reported one, so its values could have come first."], "why_null": "Values of other_endings, bare_ionisation_energy_eV, bare_electron_affinity_eV and interface_dipole_eV that aren't known to be sound are left out."}, "run_times": ["structure search with the learned potential PET-MAD and D3 (208 atoms): 1,116 s on 16 vCPUs (AMD EPYC).", "r²SCAN+rVV10 potentials and edges of a bulk crystal in our DFT code, 2 runs (8 to 32 atoms): 9 s each on 16 vCPUs (AMD EPYC).", "HSE06 band edges of a bulk crystal in our DFT code (8 atoms): 15 s on 16 vCPUs (AMD EPYC).", "HSE06 band edges of a bulk crystal in our DFT code (32 atoms): 17 s on 60 vCPUs (AMD EPYC).", "r²SCAN+rVV10 relaxation of a slab in our DFT code, 6 runs (80 to 208 atoms): 71 to 4,127 s each on 16 vCPUs (AMD EPYC, Intel Xeon).", "r²SCAN+rVV10 single point of a slab in our DFT code, 5 runs (80 to 208 atoms): 51 to 896 s each on 16 vCPUs (AMD EPYC, Intel Xeon).", "structure search with the learned potential PET-MAD and D3 (208 atoms): 467 s on 16 vCPUs (Intel Xeon).", "r²SCAN+rVV10 single point of a slab in our DFT code, 2 runs (208 atoms): 265 to 574 s each on 32 vCPUs (Intel Xeon).", "r²SCAN+rVV10 single point of a slab in our DFT code (80 atoms): 143 s on 8 vCPUs (Intel Xeon).", "r²SCAN+rVV10 single point of a slab in our DFT code, 2 runs (128 atoms): 83 to 190 s each on 16 vCPUs (AMD EPYC, Intel Xeon).", "potentials and band edges of a bulk crystal in our DFT code, in r²SCAN+rVV10, 2 runs (8 to 32 atoms): 5 to 13 s each on 16 vCPUs (AMD EPYC, Intel Xeon).", "r²SCAN+rVV10 relaxation of a slab in our DFT code (208 atoms): 811 s on 32 vCPUs (Intel Xeon).", "r²SCAN+rVV10 relaxation of a slab in our DFT code (128 atoms): 124 s on 16 vCPUs (AMD EPYC).", "energies of bare slabs, with their faces cut and relaxed, in the learned potential PET-MAD with D3 (128 atoms): 41 s on 4 vCPUs (Intel Xeon).", "HSE06 band edges of Cu₃TaS₄, at listed points and over the zone, in our DFT code (8 atoms): 20 s on 16 vCPUs (AMD EPYC).", "HSE06 band edges of La₂TiO₅, at listed points and over the zone, in our DFT code (32 atoms): 58 s on 16 vCPUs (AMD EPYC)."]}